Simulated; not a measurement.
{"film": "amorphous In–Ga–Zn oxide (In:Ga:Zn = 4:1:1)", "defect": "one H in an oxygen vacancy", "series": "Single H atoms in oxygen vacancies in amorphous In–Ga–Zn oxide (In:Ga:Zn = 4:1:1), from site to site", "method": "Plane-wave PAW DFT in our DFT code, at the one k-point (¼, ¼, ¼) and at the film's own fixed lattice. r²SCAN found the structures, with the middle of a smooth cutoff at 330 eV in the searches and then at 540 eV. HSE06, DD-PBE0 and HISS are single points at those structures, at 510 eV. DD-PBE0 has 1/ε∞ = 0.257 of exact exchange, by the film's calculated ε∞, and HISS is a double range-separated hybrid. An even number of electrons was relaxed without spin, and then tested for a lower magnetic state in r²SCAN, but in the hybrids only at saddles with a narrow gap. \"HSE06, relaxed\" is no single point, but has each structure converged again in HSE06. At each charge DFT relaxed starting structures about the site, and for a full shell that stayed there a learned potential proposed more. The lowest form at the site was taken, which needn't be the lowest in the cell. Where hops were searched, it then settled, step by step, into any lower minimum that it reaches with its electrons kept, either over less than 0.2 eV or, if that minimum is no hop away, by a way no higher than its lowest hop. Values are for the settled form unless they say otherwise. Only forms with the H on metal were searched, and a hydroxyl beside trapped electrons may lie lower. Further electrons count as the defect's if a metal within 4.2 Å of the H has a good share of them, so their trap may be a new bond beside it. Some starts at −1 moved metals or an O by 1 to 3 Å to make room for one, and how fast such a form arises is unknown. The learned potential followed up only the first round of those starts, and only where that gave a new or lower form. A hop moves an O or H by over 1.5 Å to another site, or changes what an H is bonded to. It keeps any trapped electrons at every minimum and saddle on its way, and in r²SCAN has a barrier back of at least 0.15 eV. Its barrier is r²SCAN's highest saddle over the start, with no zero-point energy or correction for images. Where it has several, those within 0.1 eV of that one were tested too, and some lower ones, as where its prefactor is large. Its rate adds the waiting time over any of them that lengthens the wait by a quarter or more in some method. An untested one may still be the slowest. A rate is along that one way, and counts no time in any minimum but the start. A hop's end may fall further. A single hop may be undone, so these aren't the activation energies of diffusion. Climbing-image nudged elastic bands (NEBs) ran towards the likeliest neighbouring minima. A saddle was sought at each hump, and any that converged was relaxed down both sides, until saddles, or NEBs with no hump, joined the two ends, or a few rounds had run. The lowest hops found are given, with each sort of end in turn. Rates are from harmonic transition-state theory with quantum modes and no thermal expansion, times Skodje and Truhlar's tunnelling factor for a parabolic barrier. A prefactor is one saddle's rate divided by exp(−barrier/kT), so it includes the zero-point energy, which the barrier leaves out. Every method's rate has r²SCAN's prefactor, in which any other mode within 15 cm⁻¹ of zero counts as 15. The modes are the whole cell's, at the lower cutoff. Structures and charges are r²SCAN's. In, Ga and Zn count as bonded to O within 2.65, 2.35 and 2.5 Å, and to H within 2.45, 2.2 and 2.25. A bond to O is broken or made if it passes that by 0.15 Å on both sides. Coordinates are in Å from the O, the vacant site, the H or the middle of two H.", "film's_making": "The film is modelled by 7 cubic, periodic and stoichiometric cells of 174 atoms, with no surface and no hydrogen of their own. A learned potential cooled each from a melt, at 10 K/ps from 1,900 to 700 K, at no pressure. 1 more of this film's cells was dropped for beginning to crystallise. r²SCAN relaxed the cells to zero pressure, though a cube keeps a shear stress of about 1 GPa, and aged them: it put a vacancy (neutral, and +2) or a proton at each O, or a hydride beside each metal atom, relaxed, undid that and relaxed again, and kept any form that was over 0.04 eV lower with no O–O or metal–metal bond. A wider search can still find lower ones. A sputtered or ALD film isn't made so, and its structure may differ.", "known_errors": "At 34 sites r²SCAN's search was repeated with twice the effort and another seed. Of their 50 lowest barriers, 37 stayed within 0.05 eV. The rest moved by a median of 24%, and three several-fold, mostly as the defect began in another form. At the full cutoff and with opposite finite differences, 12 hops' r²SCAN prefactors moved by 0.08 of a decade (root mean square; 20%), but the harmonic approximation itself wasn't tested. Converged again in cells eight times as large, in r²SCAN at the lower cutoff, 61 barriers moved by 0.10 eV (root mean square; 12% of their mean), and most where the defect rearranges the film widely. Nine more had saddles whose filled level lay over r²SCAN's conduction edge or within 0.3 eV of it, and at least four of those ionised. Even with their electrons kept at the defect, the nine fell by 25% on average (17% in HSE06 at those structures), and two by over 75%. At the same structures, 31 r²SCAN barriers differed in VASP by 0.05 eV (root mean square; 6%). Against the RPA at the same structures, 36 barriers of defects with H were on average 12% lower in r²SCAN, and 7 to 8% in HSE06 and DD-PBE0, while HISS's scattered by 12%. For 24 of bare vacancies, the root mean square difference was 5% in HSE06 and DD-PBE0, 10% in r²SCAN and 14% in HISS.", "lab_check": "We found no measured barrier or rate that is known to be this defect's, so these values are unchecked. Models of films' anneals and transistors' drift that were built on like calculations have missed their tests against measurements.", "cell": {"atoms": "In48 Ga12 Zn12 O102", "side_Å": 13.05, "film's_density_g/cm³": 6.37}, "site": "cell 4, site 133 (In3Zn), an O that was chosen at random, apart from its cell's others", "charges": [{"charge": "+1", "start": {"vacant_O_site_in_the_perfect_film": {"its_metals_(and_how_many_O_each_has)": "Zn at 1.96 Å (5 O), In at 2.09 Å (5 O), In at 2.14 Å (6 O), In at 2.20 Å (6 O)", "Bader_charge_e": -1.27, "electron's_potential_energy_over_the_mean_at_O_eV": -0.12}, "hydrogen_is": "H on metal", "hydrogen": [{"nearest_O_Å": 2.579, "its_metals": "Zn at 1.91 Å (4 O), In at 2.10 Å (5 O), In at 2.10 Å (5 O)", "Bader_charge_e": -0.5}]}, "search": "36 relaxations at neighbouring places, 31 NEBs and 32 saddles", "ionising": "It can give electrons to the conduction band, as it becomes a hydroxyl. In r²SCAN the lowest such way found has its top 1.47 eV over the start. That is only an upper bound, and has no rate, since the band lies well over its true edge at this k-point.", "hops": [{"hop": "H moves among the metals", "saddles_on_the_way": 1, "H_moves_Å": [2.92], "film's_change": {"furthest_move": "Zn by 0.61 Å", "move_over_0.5_Å": "1 Zn and 1 O", "bonds_broken": "1 In–O and 2 Zn–O", "bonds_made": "1 In–O"}, "saddle": {"its_unstable_mode_moves_most": "H", "hydrogen": [{"nearest_O_Å": 2.255, "its_metals": "Zn at 1.58 Å (3 O), In at 2.31 Å (5 O)", "Bader_charge_e": -0.35}], "atoms_within_3.5_Å_of_the_moving_H_xyz": "H 0.00 0.00 0.00; Zn 0.88 -0.54 -1.19; O -0.79 0.96 1.88; In -0.12 -0.94 2.11; In -0.83 1.74 -1.60; O 2.07 1.45 -0.10; O -1.47 -2.09 0.99; O 0.18 -2.34 -1.53; O 1.08 0.74 -2.65; O -2.61 1.66 -0.33; O -2.06 0.09 -2.39; O 1.60 0.19 2.87; In 3.12 0.35 1.33; O 2.94 -1.27 -1.30", "imaginary_wavenumber_cm⁻¹": 365}, "end": {"hydrogen_is": "H on metal", "hydrogen": [{"nearest_O_Å": 2.269, "its_metals": "Zn at 1.58 Å (3 O), In at 1.88 Å (4 O)", "Bader_charge_e": -0.34}]}, "end_over_the_start_eV": {"r²SCAN": 0.61, "HSE06": 0.51, "DD-PBE0": 0.5, "HISS": 0.36, "HSE06, relaxed": 0.5}, "barrier_eV": {"HSE06, relaxed": 0.9}, "barrier's_range_across_methods": {"eV": 0.03, "percent_of_their_mean": 4}, "repeats": [{"method": "r²SCAN in VASP 6.6.1, with its usual PAW potentials (In_d, Ga_d, Zn, O and H), at 600 eV and at the same k-point and structures. Where a filled level lies within 0.5 eV of the conduction edge, the lower of a singlet and a triplet is taken. A charged cell's PBEsol start warns of BRMIX, as it begins from neutral atoms.", "barrier_eV": 0.93}], "zero-point_change_eV": 0.02, "rates": {"100 °C": {"log10_of_the_rate_per_second": {"r²SCAN": 0.0, "HSE06": -0.3, "DD-PBE0": -0.3, "HISS": 0.1, "HSE06, relaxed": -0.2}, "range_in_decades": 0.4, "H's_rate_over_D's": 1.2}, "250 °C": {"prefactor_THz": 1.2, "log10_of_the_rate_per_second": {"r²SCAN": 3.6, "HSE06": 3.3, "DD-PBE0": 3.3, "HISS": 3.6, "HSE06, relaxed": 3.4}, "range_in_decades": 0.3, "H's_rate_over_D's": 1.2}, "400 °C": {"prefactor_THz": 1.3, "log10_of_the_rate_per_second": {"r²SCAN": 5.5, "HSE06": 5.3, "DD-PBE0": 5.3, "HISS": 5.6, "HSE06, relaxed": 5.4}, "range_in_decades": 0.2, "H's_rate_over_D's": 1.3}}}, {"hop": "from H on metal to a hydroxyl", "saddles_on_the_way": 1, "H_moves_Å": [2.73], "film's_change": {"furthest_move": "O by 0.64 Å", "move_over_0.5_Å": "1 O and 1 In", "bonds_broken": "3 In–O and 2 Zn–O", "bonds_made": "2 In–O"}, "saddle": {"its_unstable_mode_moves_most": "H", "hydrogen": [{"nearest_O_Å": 1.493, "its_metals": "In at 1.87 Å (4 O)", "Bader_charge_e": -0.05}], "atoms_within_3.5_Å_of_the_moving_H_xyz": "H 0.00 0.00 0.00; O -0.20 -0.39 -1.43; In -0.30 1.12 1.47; Zn -2.08 0.71 -1.18; In -1.27 -2.07 -0.72; O -1.23 2.33 -0.18; O -0.04 -2.43 1.06; In 1.74 -1.32 1.64; O 1.64 2.34 -0.64; In -0.04 2.42 -1.93; O 0.80 -0.11 3.07; In 1.24 -0.53 -3.06; O 3.27 -0.07 0.69; O -3.05 -0.92 -1.20; Zn 3.05 1.12 -1.03", "imaginary_wavenumber_cm⁻¹": 928}, "end": {"hydrogen_is": "a hydroxyl", "hydrogen": [{"nearest_O_Å": 0.971, "next_O_Å": 2.52, "between_those_O_Å": 3.15, "nearest_O's_metals": "In at 2.19 Å (5 O), In at 2.19 Å (6 O)", "Bader_charge_e": 0.53}], "trapped_electrons": {"of_the_highest_filled_level": "In with 4 O has 19% (and gains 0.67 e)"}}, "end_over_the_start_eV": {"r²SCAN": -0.09, "HSE06": -0.21, "DD-PBE0": -0.17, "HISS": 0.01, "HSE06, relaxed": -0.23}, "barrier's_range_across_methods": {"eV": 0.17, "percent_of_their_mean": 18}, "zero-point_change_eV": -0.05, "rates": {"100 °C": {"prefactor_THz": 49.0, "log10_of_the_rate_per_second": {"r²SCAN": 0.9, "HSE06": 0.9, "DD-PBE0": 0.7, "HISS": -1.4, "HSE06, relaxed": 1.0}, "range_in_decades": 2.3, "H's_rate_over_D's": 2.2}, "250 °C": {"prefactor_THz": 30.0, "log10_of_the_rate_per_second": {"r²SCAN": 4.3, "HSE06": 4.4, "DD-PBE0": 4.2, "HISS": 2.7, "HSE06, relaxed": 4.4}, "range_in_decades": 1.7, "H's_rate_over_D's": 1.7}, "400 °C": {"prefactor_THz": 24.0, "log10_of_the_rate_per_second": {"r²SCAN": 6.3, "HSE06": 6.3, "DD-PBE0": 6.2, "HISS": 5.0, "HSE06, relaxed": 6.3}, "range_in_decades": 1.3, "H's_rate_over_D's": 1.6}}, "notes": ["At the end, in r²SCAN, the highest filled level lies over the conduction edge or within 0.3 eV of it, so in a larger cell the band may take its electrons."]}, {"hop": "from H on metal to a hydroxyl", "saddles_on_the_way": 2, "H_moves_Å": [2.71], "film's_change": {"furthest_move": "In by 0.98 Å", "move_over_0.5_Å": "2 In, 1 Zn and 3 O", "bonds_broken": "3 In–O and 1 Zn–O", "bonds_made": "1 In–O and 1 Zn–O"}, "saddle": {"its_unstable_mode_moves_most": "H", "hydrogen": [{"nearest_O_Å": 1.559, "its_metals": "In at 1.78 Å (4 O), In at 2.20 Å (5 O)", "Bader_charge_e": -0.05}], "atoms_within_3.5_Å_of_the_moving_H_xyz": "H 0.00 0.00 0.00; O 0.71 -0.37 1.34; In 0.19 1.19 -1.32; In 1.68 -1.38 -0.31; O -0.11 -2.39 -0.97; O -1.96 1.18 1.39; O 0.68 2.61 0.26; In 1.36 1.60 1.95; In -1.03 -0.42 2.67; O -2.33 -1.57 1.30; In -3.34 0.00 0.29; O -0.07 -0.26 -3.36; O 3.17 -0.15 -1.29", "imaginary_wavenumber_cm⁻¹": 889}, "end": {"hydrogen_is": "a hydroxyl", "hydrogen": [{"nearest_O_Å": 0.977, "next_O_Å": 2.25, "between_those_O_Å": 2.91, "nearest_O's_metals": "In at 2.23 Å (6 O), In at 2.27 Å (5 O), In at 2.34 Å (5 O)", "Bader_charge_e": 0.54}], "trapped_electrons": {"of_the_highest_filled_level": "In with 4 O has 20% (and gains 0.71 e), In with 5 O has 8% (and gains 0.22 e)", "closest_of_those_metals": "In–In at 2.87 Å, against 3.47 in the perfect film"}}, "end_over_the_start_eV": {"r²SCAN": 0.28, "HSE06": 0.27, "DD-PBE0": 0.29, "HISS": 0.54, "HSE06, relaxed": 0.23}, "barrier_eV": {"r²SCAN": 1.39, "HSE06": 1.45, "DD-PBE0": 1.47, "HISS": 1.68, "HSE06, relaxed": 1.43}, "barrier's_range_across_methods": {"eV": 0.29, "percent_of_their_mean": 20}, "zero-point_change_eV": -0.07, "rates": {"100 °C": {"prefactor_THz": 200.0, "log10_of_the_rate_per_second": {"r²SCAN": -4.4, "HSE06": -5.4, "DD-PBE0": -5.6, "HISS": -8.4, "HSE06, relaxed": -5.0}, "range_in_decades": 3.9, "H's_rate_over_D's": 1.9}, "250 °C": {"prefactor_THz": 120.0, "log10_of_the_rate_per_second": {"r²SCAN": 0.7, "HSE06": 0.1, "DD-PBE0": -0.1, "HISS": -2.1, "HSE06, relaxed": 0.3}, "range_in_decades": 2.8, "H's_rate_over_D's": 1.6}, "400 °C": {"prefactor_THz": 100.0, "log10_of_the_rate_per_second": {"r²SCAN": 3.6, "HSE06": 3.1, "DD-PBE0": 3.0, "HISS": 1.4, "HSE06, relaxed": 3.3}, "range_in_decades": 2.2, "H's_rate_over_D's": 1.5}}}]}], "note_on_the_runs": "A run of rough relaxations has up to four, with the time of all and the steps of the longest.", "run_times": ["rough r²SCAN relaxations of a search, in our DFT code, 9 runs (174 atoms): 343 to 529 s each on 8 vCPUs (AMD EPYC).", "rough r²SCAN bands, with their saddles and descents, in our DFT code, 31 runs (174 atoms): 123 to 2,494 s each on 8 vCPUs (AMD EPYC).", "r²SCAN saddle search and single point, in our DFT code, 4 runs (174 atoms): 301 to 359 s each on 8 vCPUs (AMD EPYC).", "single points in HSE06, DD-PBE0, HISS, with the search for lower states, in our DFT code, 6 runs (174 atoms): 39 to 64 s each on one H200.", "HSE06 saddle search and single point, in our DFT code, 3 runs (174 atoms): 33 to 55 s each on one H200.", "r²SCAN relaxation and single point, in our DFT code, 3 runs (174 atoms): 241 to 296 s each on 8 vCPUs (AMD EPYC).", "HSE06 relaxation and single point, in our DFT code, 3 runs (174 atoms): 22 to 28 s each on one H200.", "the whole cell's rough r²SCAN force constants, by finite differences, in our DFT code, 4 runs (174 atoms): 212 to 234 s each on one H200."]}